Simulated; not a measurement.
{"material": "R-3m Bi₂Te₂S(0001) on Pca2₁ HfO₂(100)", "family": "junctions of semiconductors and insulators", "design": {"substrate": "HfO2 Pca2_1", "film": "Bi2Te2S", "fit": 1}, "method": "One abrupt interface between two stoichiometric slabs in vacuum, at 0 K, with the film strained to the substrate. Indices are on the axes of each space group's standard setting. Each crystal was relaxed beforehand in r²SCAN+rVV10 in VASP. The learned potential PET-MAD ranked its faces and endings, and with D3 chose the arrangement, and but for magnetic metals and some other magnets set the film's thinning and inner displacements and each slab's far face, which DFT holds as they are. r²SCAN+rVV10 in our DFT code (PAW, 480 eV, dipole correction) relaxed up to 6 Å on each side of the interface, and the same atoms of each slab alone, for up to three pairs of endings. The values are those of the pair with the highest work of separation less the cost of its two cuts, which is the potential's less what the bare slabs gain in DFT. Band edges are those of the unstrained bulk crystals in HSE06, plus any spin–orbit shift, lined up by the atoms' potentials in each slab's middle, and followed to the interface along any field there. The spin–orbit shifts of Bi₂Te₂S are HSE06's own, on that build. They're how far the whole zone's edges move, against the mean potential, when the coupling is turned on. The spin–orbit shifts of HfO₂ are from r²SCAN in VASP.", "check_against_measurements": {"summary": "The valence offsets were compared with published measurements on 103 pairs, whatever face was measured, and the conduction offsets on 40, many of them derived from measured gaps. They were 0.91 and 0.93 eV off (root mean square). Half of the valence offsets were within 0.38 eV, but 19 missed by over 1 eV, and the worst by 3.9 eV. Sorted afterwards, those with a face that is said to be made neutral by a partly filled plane, or with a warning of a field, did no better than predicting no change, and those with a gap of over 6 eV were about 1.2 eV off. The work and the dipole are unchecked. About a fifth of the library was added after this comparison: most of its magnets, ordered alloys and semimetals, every crystal of over 24 atoms, and those with Pr, Nd or a noble gas.", "properties": {"valence offset": {"bar": "missed, with a mean error in a change of 0.92 eV, against a bar of 0.35 and 1.76 for predicting no change", "least_change_taken_as_resolved": "0.95 eV"}, "conduction offset": {"bar": "missed, with a mean error in a change of 0.70 eV, against a bar of 0.35 and 1.42 for predicting no change", "least_change_taken_as_resolved": "0.95 eV"}}}, "known_limit": "Our DFT code often warns that a k-mesh, which is shifted off Γ, lacks the crystal's symmetry. For 107 bulk crystals with that warning, the HSE06 gaps were within 0.1 eV of VASP's. Its effect on the slabs is untested.", "warnings": ["Nothing tests how far the two crystals would react in time, or whether this interface could be grown. Other faces, endings or oxygen contents can give very different values."], "caution": "Some of these results are doubtful; see the notes after them.", "substrate": {"formula": "HfO2", "space_group": "Pca2_1", "lattice_lengths_A": [5.223, 5.015, 5.037], "face": "(100)", "cells_in_the_ending": 1, "outer_planes_before_relaxing": "O, O at 0.5 Å, Hf at 1.1 Å, Hf at 1.4 Å (the cut goes through a plane of O₂, and leaves it partly filled, with O)", "on_the_relaxed_bare_face": "each element's outermost atom lies at a depth of 0.0 Å for O and 0.9 Å for Hf", "hse06_gap_eV": 6.04, "r2scan_rvv10_gap_without_spin_orbit_coupling_eV": 4.95, "spin_orbit_coupling_included": true, "bare_ionisation_energy_eV": 8.8, "bare_electron_affinity_eV": 2.76}, "film": {"formula": "Bi2Te2S", "space_group": "R-3m", "lattice_lengths_A": [4.259, 4.259, 30.581], "face": "(0001)", "cells_in_the_ending": 1, "outer_planes_before_relaxing": "Te, Bi at 1.8 Å", "on_the_relaxed_bare_face": "each element's outermost atom lies at a depth of 0.0 Å for Te, 1.8 Å for Bi and 3.6 Å for S", "note": "The lattice lengths are the unstrained crystal's, and the bare levels the strained film's.", "hse06_gap_eV": 0.14, "r2scan_rvv10_gap_without_spin_orbit_coupling_eV": 0.61, "spin_orbit_coupling_included": true, "bare_ionisation_energy_eV": 5.28, "bare_electron_affinity_eV": 5.15}, "fit": "5 cells of Bi₂Te₂S(0001) on 3 of HfO₂(100), with [10-10] along [011], in 75.8 Å² and 201 atoms; the film is strained by +0.1% and −3.7% in the plane and +2.1% along its normal", "values": {"valence_offset_eV": 3.07, "conduction_offset_eV": -2.83, "work_of_separation_J_per_m2": 0.34, "shortest_distance_across_A": 3.2, "interface_dipole_eV": -0.45, "alignment": "straddling (type I), with the lower conduction edge in Bi₂Te₂S and the higher valence edge in Bi₂Te₂S"}, "standard_errors": {}, "definitions": {"valence_offset_eV": "The film's valence edge less the substrate's.", "conduction_offset_eV": "The film's conduction edge less the substrate's.", "work_of_separation_J_per_m2": "The energy to part the interface into two relaxed slabs, with the film still strained.", "shortest_distance_across_A": "The shortest distance between an atom of the substrate and one of the film.", "interface_dipole_eV": "How far joining raises the film's levels against the substrate's, from where a common vacuum level puts them."}, "search": ["the learned potential PET-MAD, with D3's dispersion, relaxed 32 placings, and has a work of separation of 0.35 J/m² for this one", "HfO₂ ends, before relaxing and in one cell of its face, in O, O at 0.5 Å, Hf at 1.1 Å, Hf at 1.4 Å (the cut goes through a plane of O₂, and leaves it partly filled, with O)", "Bi₂Te₂S ends, before relaxing and in one cell of its face, in Te, Bi at 1.8 Å"], "other_endings": [], "bonding": "shortest distance across 3.20 Å (Te–O, the film's atom first); contacts within 1.17 times their covalent radii and 0.7 Å of both atoms' shortest: Te–Hf 1.3 per nm² at 3.49 Å", "structure": {"cell_A": [[5.015, 5.037, 0.0], [-10.029, 5.037, 0.0], [0.0, 0.0, 61.44]], "symbols": "O O Hf Hf O O O O Hf Hf O O O O Hf Hf O O O O Hf Hf O O O O Hf Hf O O O O Hf Hf O O O O Hf Hf O O O O Hf Hf O O O O Hf Hf O O O O Hf Hf O O O O Hf Hf O O O O Hf Hf O O O O Hf Hf O O O O Hf Hf O O O O Hf Hf O O O O Hf Hf O O O O Hf Hf O O O O Hf Hf O O O O Hf Hf O O O O Hf Hf O O O O Hf Hf O O Te Bi S Bi Te Te Bi S Bi Te Te Bi S Bi Te Te Bi S Bi Te Te Bi S Bi Te Te Bi S Bi Te Te Bi S Bi Te Te Bi S Bi Te Te Bi S Bi Te Te Bi S Bi Te Te Bi S Bi Te Te Bi S Bi Te Te Bi S Bi Te Te Bi S Bi Te Te Bi S Bi Te", "substrate_atoms": 126, "positions_from_the_learned_potential_A": [[-5.0, 3.82, 6.52], [-2.55, 6.16, 6.71], [-3.81, 7.57, 7.46], [-1.22, 4.99, 7.64], [-2.29, 8.47, 8.33], [-4.93, 6.32, 8.58], [-4.91, 8.83, 9.11], [-2.28, 5.88, 9.45], [-1.2, 7.55, 10.05], [-3.84, 5.01, 10.37], [-2.84, 8.31, 10.95], [-0.18, 6.3, 11.37], [-5.21, 3.77, 11.67], [-2.87, 5.73, 12.16], [-3.85, 7.56, 12.68], [-1.17, 5.04, 13.02], [-2.15, 8.25, 13.54], [-4.81, 6.3, 14.08], [-4.81, 8.82, 14.23], [-2.15, 5.73, 14.77], [-1.17, 7.56, 15.29], [-3.85, 5.04, 15.63], [-2.87, 8.25, 16.15], [-0.2, 6.3, 16.69], [-5.22, 3.78, 16.85], [-2.87, 5.73, 17.38], [-3.85, 7.56, 17.9], [-1.17, 5.04, 18.24], [-2.15, 8.25, 18.76], [-4.82, 6.29, 19.26], [-4.83, 8.82, 19.56], [-2.18, 5.79, 19.98], [-1.19, 7.53, 20.54], [-3.83, 5.05, 20.86], [-2.75, 8.4, 21.47], [-0.11, 6.34, 21.82], [-5.1, 3.84, 22.34], [-2.71, 5.96, 22.62], [-3.79, 7.53, 23.25], [-1.18, 5.11, 23.51], [-2.47, 8.69, 24.21], [-5.03, 6.37, 24.4], [-5.0, 8.85, 6.52], [-7.57, 6.16, 6.71], [1.2, 2.53, 7.46], [-6.24, 4.99, 7.64], [2.72, 3.43, 8.33], [0.08, 1.29, 8.58], [0.11, 3.79, 9.11], [-7.29, 5.88, 9.45], [-6.21, 7.55, 10.05], [-8.85, 5.01, 10.37], [2.18, 3.27, 10.95], [-5.2, 6.3, 11.37], [-5.21, 8.81, 11.67], [-7.88, 5.73, 12.16], [1.17, 2.52, 12.68], [-6.18, 5.04, 13.02], [2.87, 3.21, 13.54], [0.2, 1.26, 14.08], [0.2, 3.78, 14.23], [-7.16, 5.73, 14.77], [-6.18, 7.56, 15.29], [-8.86, 5.04, 15.63], [2.15, 3.21, 16.15], [-5.22, 6.3, 16.69], [-5.22, 8.82, 16.85], [-7.88, 5.73, 17.38], [1.17, 2.52, 17.9], [-6.18, 5.04, 18.24], [2.87, 3.21, 18.76], [0.19, 1.25, 19.26], [0.18, 3.78, 19.57], [-7.19, 5.79, 19.99], [-6.21, 7.53, 20.54], [-8.84, 5.05, 20.87], [2.26, 3.36, 21.47], [-5.11, 6.35, 21.82], [-5.1, 8.88, 22.35], [-7.72, 5.96, 22.6], [1.24, 2.5, 23.25], [-6.21, 5.06, 23.48], [2.57, 3.67, 24.22], [0.0, 1.34, 24.41], [0.01, 3.82, 6.52], [2.46, 6.16, 6.71], [-3.81, 2.53, 7.46], [3.79, 4.99, 7.64], [-2.29, 3.43, 8.33], [0.08, 6.32, 8.58], [-4.91, 3.79, 9.11], [2.74, 5.88, 9.45], [-1.2, 2.52, 10.05], [1.18, 5.01, 10.37], [-2.84, 3.27, 10.95], [-0.18, 1.26, 11.37], [-0.19, 3.77, 11.67], [2.15, 5.73, 12.16], [-3.85, 2.52, 12.68], [3.85, 5.04, 13.02], [-2.15, 3.21, 13.54], [0.2, 6.3, 14.08], [-4.81, 3.78, 14.23], [2.87, 5.73, 14.77], [-1.17, 2.52, 15.29], [1.17, 5.04, 15.63], [-2.87, 3.21, 16.15], [-0.2, 1.26, 16.69], [-0.2, 3.78, 16.85], [2.15, 5.73, 17.38], [-3.85, 2.52, 17.9], [3.85, 5.04, 18.24], [-2.15, 3.21, 18.76], [0.19, 6.29, 19.26], [-4.83, 3.78, 19.56], [2.83, 5.78, 19.98], [-1.19, 2.49, 20.53], [1.18, 5.05, 20.87], [-2.75, 3.37, 21.46], [-0.09, 1.32, 21.82], [-0.07, 3.85, 22.39], [2.31, 5.97, 22.59], [-3.76, 2.51, 23.24], [3.82, 5.09, 23.48], [-2.45, 3.66, 24.21], [0.02, 6.42, 24.41], [-0.69, 2.54, 54.92], [1.0, 4.25, 53.11], [-1.32, 4.94, 51.33], [-0.63, 2.62, 49.58], [1.06, 4.32, 47.76], [-1.32, 4.93, 44.51], [0.37, 6.64, 42.7], [1.04, 4.29, 40.93], [-1.3, 4.97, 39.17], [0.39, 6.67, 37.36], [1.02, 4.26, 34.1], [-1.3, 4.96, 32.29], [0.39, 6.65, 30.54], [1.12, 4.35, 28.76], [-1.23, 5.05, 26.99], [-7.71, 4.56, 54.92], [-6.02, 6.26, 53.11], [1.69, 1.92, 51.33], [-7.65, 4.63, 49.58], [-5.96, 6.34, 47.76], [1.69, 1.91, 44.51], [3.38, 3.62, 42.7], [-5.98, 6.31, 40.93], [1.71, 1.95, 39.17], [3.4, 3.65, 37.36], [-6.0, 6.28, 34.1], [1.71, 1.94, 32.29], [3.39, 3.64, 30.55], [-5.92, 6.37, 28.75], [1.81, 2.0, 26.98], [3.32, 3.55, 54.92], [0.0, 0.22, 53.11], [2.69, 5.95, 51.33], [3.38, 3.62, 49.58], [0.06, 0.29, 47.76], [2.69, 5.94, 44.51], [-0.63, 2.61, 42.7], [0.04, 0.26, 40.93], [2.71, 5.98, 39.17], [-0.61, 2.64, 37.36], [0.02, 0.23, 34.1], [2.71, 5.97, 32.29], [-0.62, 2.65, 30.55], [0.09, 0.34, 28.75], [2.78, 6.05, 26.95], [0.31, 6.57, 54.92], [-3.01, 3.24, 53.11], [-5.33, 3.93, 51.33], [0.37, 6.65, 49.58], [-2.95, 3.31, 47.76], [-5.33, 3.92, 44.51], [-3.64, 5.63, 42.7], [-2.97, 3.28, 40.93], [-5.31, 3.96, 39.17], [-3.62, 5.66, 37.36], [-2.99, 3.25, 34.1], [-5.31, 3.95, 32.29], [-3.59, 5.65, 30.54], [-2.92, 3.34, 28.74], [-5.24, 4.04, 26.95], [-3.7, 5.56, 54.92], [-2.0, 7.27, 53.11], [-4.33, 7.96, 51.33], [-3.64, 5.64, 49.58], [-1.95, 7.34, 47.76], [-4.33, 7.95, 44.51], [-7.65, 4.62, 42.7], [-1.97, 7.31, 40.93], [-4.31, 7.99, 39.17], [-7.63, 4.66, 37.36], [-1.99, 7.28, 34.1], [-4.31, 7.98, 32.29], [-7.63, 4.64, 30.55], [-1.92, 7.41, 28.75], [-4.26, 8.1, 26.98]], "relaxed_positions_A": [[-5.0, 3.82, 6.52], [-2.55, 6.16, 6.71], [-3.81, 7.57, 7.46], [-1.22, 4.99, 7.64], [-2.29, 8.47, 8.33], [-4.93, 6.32, 8.58], [-4.91, 8.83, 9.11], [-2.28, 5.88, 9.45], [-1.2, 7.55, 10.05], [-3.84, 5.01, 10.37], [-2.84, 8.31, 10.95], [-0.18, 6.3, 11.37], [-5.21, 3.77, 11.67], [-2.87, 5.73, 12.16], [-3.85, 7.56, 12.68], [-1.17, 5.04, 13.02], [-2.15, 8.25, 13.54], [-4.81, 6.3, 14.08], [-4.81, 8.82, 14.23], [-2.15, 5.73, 14.77], [-1.17, 7.56, 15.29], [-3.85, 5.04, 15.63], [-2.87, 8.25, 16.15], [-0.2, 6.3, 16.69], [-5.22, 3.78, 16.85], [-2.87, 5.73, 17.38], [-3.85, 7.56, 17.9], [-1.17, 5.04, 18.24], [-2.15, 8.25, 18.76], [-4.82, 6.29, 19.25], [-4.83, 8.82, 19.55], [-2.17, 5.78, 19.98], [-1.18, 7.54, 20.55], [-3.82, 5.05, 20.86], [-2.77, 8.37, 21.44], [-0.12, 6.31, 21.81], [-5.12, 3.81, 22.32], [-2.72, 5.94, 22.6], [-3.81, 7.51, 23.25], [-1.19, 5.09, 23.5], [-2.48, 8.66, 24.18], [-5.04, 6.35, 24.38], [-5.0, 8.85, 6.52], [-7.57, 6.16, 6.71], [1.2, 2.53, 7.46], [-6.24, 4.99, 7.64], [2.72, 3.43, 8.33], [0.08, 1.29, 8.58], [0.11, 3.79, 9.11], [-7.29, 5.88, 9.45], [-6.21, 7.55, 10.05], [-8.85, 5.01, 10.37], [2.18, 3.27, 10.95], [-5.2, 6.3, 11.37], [-5.21, 8.81, 11.67], [-7.88, 5.73, 12.16], [1.17, 2.52, 12.68], [-6.18, 5.04, 13.02], [2.87, 3.21, 13.54], [0.2, 1.26, 14.08], [0.2, 3.78, 14.23], [-7.16, 5.73, 14.77], [-6.18, 7.56, 15.29], [-8.86, 5.04, 15.63], [2.15, 3.21, 16.15], [-5.22, 6.3, 16.69], [-5.22, 8.82, 16.85], [-7.88, 5.73, 17.38], [1.17, 2.52, 17.9], [-6.18, 5.04, 18.24], [2.87, 3.21, 18.76], [0.2, 1.25, 19.25], [0.18, 3.78, 19.56], [-7.18, 5.78, 19.98], [-6.2, 7.54, 20.54], [-8.83, 5.04, 20.87], [2.24, 3.33, 21.44], [-5.12, 6.32, 21.8], [-5.12, 8.86, 22.34], [-7.73, 5.94, 22.59], [1.23, 2.48, 23.25], [-6.22, 5.04, 23.47], [2.56, 3.64, 24.18], [0.0, 1.33, 24.38], [0.01, 3.82, 6.52], [2.46, 6.16, 6.71], [-3.81, 2.53, 7.46], [3.79, 4.99, 7.64], [-2.29, 3.43, 8.33], [0.08, 6.32, 8.58], [-4.91, 3.79, 9.11], [2.74, 5.88, 9.45], [-1.2, 2.52, 10.05], [1.18, 5.01, 10.37], [-2.84, 3.27, 10.95], [-0.18, 1.26, 11.37], [-0.19, 3.77, 11.67], [2.15, 5.73, 12.16], [-3.85, 2.52, 12.68], [3.85, 5.04, 13.02], [-2.15, 3.21, 13.54], [0.2, 6.3, 14.08], [-4.81, 3.78, 14.23], [2.87, 5.73, 14.77], [-1.17, 2.52, 15.29], [1.17, 5.04, 15.63], [-2.87, 3.21, 16.15], [-0.2, 1.26, 16.69], [-0.2, 3.78, 16.85], [2.15, 5.73, 17.38], [-3.85, 2.52, 17.9], [3.85, 5.04, 18.24], [-2.15, 3.21, 18.76], [0.2, 6.29, 19.25], [-4.83, 3.78, 19.55], [2.84, 5.78, 19.98], [-1.19, 2.49, 20.54], [1.19, 5.04, 20.87], [-2.77, 3.34, 21.43], [-0.11, 1.29, 21.81], [-0.09, 3.83, 22.36], [2.3, 5.95, 22.58], [-3.78, 2.49, 23.24], [3.82, 5.08, 23.47], [-2.45, 3.63, 24.17], [0.01, 6.4, 24.38], [-0.7, 2.53, 54.92], [0.99, 4.23, 53.11], [-1.33, 4.93, 51.34], [-0.65, 2.6, 49.58], [1.05, 4.31, 47.77], [-1.33, 4.92, 44.52], [0.36, 6.62, 42.71], [1.03, 4.28, 40.94], [-1.31, 4.95, 39.18], [0.38, 6.66, 37.37], [1.01, 4.24, 34.11], [-1.32, 4.94, 32.3], [0.37, 6.64, 30.53], [1.11, 4.34, 28.77], [-1.25, 5.02, 26.98], [-7.72, 4.54, 54.92], [-6.03, 6.25, 53.11], [1.68, 1.9, 51.34], [-7.67, 4.62, 49.58], [-5.97, 6.32, 47.77], [1.67, 1.89, 44.52], [3.36, 3.6, 42.71], [-5.99, 6.29, 40.94], [1.69, 1.93, 39.18], [3.39, 3.63, 37.37], [-6.02, 6.26, 34.11], [1.69, 1.92, 32.3], [3.37, 3.62, 30.54], [-5.93, 6.36, 28.76], [1.79, 1.98, 26.99], [3.31, 3.53, 54.92], [-0.01, 0.2, 53.11], [2.68, 5.93, 51.34], [3.37, 3.61, 49.58], [0.05, 0.28, 47.77], [2.68, 5.92, 44.52], [-0.65, 2.59, 42.71], [0.02, 0.25, 40.94], [2.7, 5.96, 39.18], [-0.62, 2.63, 37.37], [0.0, 0.22, 34.11], [2.7, 5.95, 32.3], [-0.64, 2.65, 30.54], [0.08, 0.32, 28.77], [2.77, 6.03, 26.94], [0.3, 6.56, 54.92], [-3.02, 3.22, 53.11], [-5.35, 3.92, 51.34], [0.36, 6.63, 49.58], [-2.96, 3.3, 47.77], [-5.35, 3.91, 44.52], [-3.66, 5.61, 42.71], [-2.99, 3.27, 40.94], [-5.33, 3.94, 39.18], [-3.63, 5.65, 37.37], [-3.01, 3.24, 34.11], [-5.33, 3.94, 32.3], [-3.6, 5.63, 30.53], [-2.93, 3.33, 28.76], [-5.25, 4.03, 26.93], [-3.71, 5.55, 54.92], [-2.02, 7.25, 53.11], [-4.34, 7.95, 51.34], [-3.65, 5.62, 49.58], [-1.96, 7.33, 47.77], [-4.34, 7.94, 44.52], [-7.67, 4.61, 42.71], [-1.98, 7.3, 40.94], [-4.32, 7.97, 39.18], [-7.64, 4.64, 37.37], [-2.0, 7.27, 34.11], [-4.32, 7.96, 32.3], [-7.64, 4.62, 30.54], [-1.93, 7.38, 28.75], [-4.28, 8.09, 26.99]], "largest_force_eV_per_A": 0.039}, "notes_on_the_results": {"warnings": ["HfO₂'s bare levels, and so the dipole, are those of its partly filled plane, and may be far from a real surface's. So may the line-up, where the crystals hardly bond.", "Spin–orbit coupling may close or invert Bi₂Te₂S's gap, so its edges may be out by a few tenths of an eV.", "The comparison with measurements had no search of the whole zone, and took every spin–orbit shift from r²SCAN, so it doesn't test how the edges of Bi₂Te₂S are found here."]}, "run_times": ["structure search with the learned potential PET-MAD and D3 (201 atoms): 363 s on 16 vCPUs (Intel Xeon).", "r²SCAN+rVV10 potentials and edges of a bulk crystal in our DFT code, 2 runs (5 to 12 atoms): 10 to 14 s each on 16 vCPUs (AMD EPYC, Intel Xeon).", "HSE06 band edges of a bulk crystal in our DFT code, 2 runs (5 to 12 atoms): 11 to 16 s each on 16 vCPUs (AMD EPYC).", "r²SCAN+rVV10 relaxation of a slab in our DFT code, 3 runs (75 to 201 atoms): 46 to 1,482 s each on 16 vCPUs (AMD EPYC).", "r²SCAN+rVV10 single point of a slab in our DFT code, 3 runs (75 to 201 atoms): 48 to 444 s each on 16 vCPUs (AMD EPYC).", "HSE06 band edges of HfO₂, at listed points and over the zone, in our DFT code (12 atoms): 15 s on 16 vCPUs (AMD EPYC).", "HSE06 band edges of Bi₂Te₂S, at listed points and over the zone, in our DFT code (5 atoms): 21 s on 16 vCPUs (Intel Xeon).", "HSE06 band edges of Bi₂Te₂S over the zone, without and with spin–orbit coupling, each started from r²SCAN, in our DFT code (5 atoms): 418 s on 16 vCPUs (Intel Xeon)."]}